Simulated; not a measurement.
{"material": "amorphous Al₅₀Si₅₀ oxide", "family": "silicate, aluminate and oxynitride glasses", "design": {"Al": 50, "Mg": 0, "Sr": 0, "La": 0, "Y": 0, "Sc": 0, "Ta": 0, "Ti": 0, "nitrogen": 0}, "nominal_atomic_percent": {"Al": 18.18, "Si": 18.18, "O": 63.64}, "method": "One small cell of this glass, which a learned potential quenched from the melt. r²SCAN in the DFT code relaxed the atoms without spin, in a cell whose volume the potential had set, and HSE06 was run on the result. A gap lies between a cell's highest filled and lowest empty levels at Γ, so tail and defect states count. The formation energy is from the elements' crystals and O₂ and N₂ molecules, with no correction. The quench is many orders of magnitude faster than any real melt's, and the glass has no hydrogen or pores, so a deposited film may be denser or lighter. This composition may crystallise or unmix when it is really melted.", "check_against_measurements": "None of these values has been checked against measurements.", "atoms_in_the_cell": {"Al": 14, "O": 49, "Si": 14}, "shows_crystalline_order": false, "formation_energy_ev_per_atom": -2.981, "r2scan_gap_ev": 4.474, "hse06_gap_ev": 5.566, "relaxation": {"converged": true, "steps": 11, "energy_change_ev": -0.105, "largest_force_left_ev_per_angstrom": 0.043}, "structure_from_the_learned_potential": {"cubic_cell_side_angstrom": 10.157, "positions_angstrom": {"Al": [[9.01, 8.003, 1.37], [2.902, 2.543, 4.986], [5.949, 8.404, 0.139], [6.647, 9.088, 3.117], [6.724, 5.981, 2.17], [0.645, 0.734, 5.003], [9.966, 8.164, 3.9], [8.543, 8.792, 8.879], [6.469, 1.282, 1.539], [6.114, 3.744, 9.89], [1.886, 8.264, 1.163], [6.474, 0.859, 8.681], [9.24, 1.279, 7.559], [4.091, 9.23, 7.875]], "O": [[9.198, 2.924, 7.905], [5.445, 6.805, 0.95], [7.093, 6.537, 5.9], [8.389, 8.677, 2.999], [6.344, 1.956, 10.061], [8.518, 6.25, 1.757], [8.139, 0.322, 8.547], [7.037, 4.304, 8.549], [2.396, 6.841, 4.887], [9.098, 5.415, 7.192], [6.13, 1.653, 7.229], [3.361, 0.619, 8.139], [4.711, 5.663, 5.317], [6.609, 3.929, 5.912], [4.435, 4.061, 9.754], [4.244, 3.575, 7.171], [7.028, 4.467, 1.094], [0.705, 0.82, 8.522], [3.785, 5.815, 2.894], [5.714, 10.151, 4.118], [5.648, 9.453, 8.847], [3.071, 1.171, 3.884], [8.023, 1.453, 2.262], [9.436, 3.684, 2.076], [4.734, 2.305, 5.118], [9.282, 4.779, 9.779], [5.204, 1.961, 2.475], [0.257, 1.564, 3.514], [1.573, 7.139, 10.014], [6.205, 9.649, 1.436], [9.539, 7.018, 5.085], [1.114, 9.094, 4.923], [3.56, 8.902, 6.219], [0.483, 7.98, 2.253], [7.667, 7.982, 0.016], [1.973, 9.899, 0.522], [1.827, 1.714, 6.201], [3.765, 7.814, 8.82], [2.693, 5.45, 8.247], [0.043, 1.568, 0.837], [1.582, 7.652, 7.313], [9.44, 0.689, 6.007], [9.72, 9.203, 0.033], [6.713, 5.112, 3.632], [2.234, 2.934, 8.597], [2.593, 4.177, 4.622], [3.416, 8.262, 1.98], [8.676, 7.968, 7.434], [5.838, 7.505, 3.146]], "Si": [[6.305, 5.347, 5.151], [8.644, 6.759, 6.391], [3.336, 5.584, 4.469], [9.515, 2.037, 2.266], [8.63, 4.353, 8.304], [5.534, 2.889, 6.454], [2.104, 1.527, 7.859], [8.695, 4.718, 1.107], [4.705, 1.207, 3.792], [4.457, 7.132, 2.275], [3.429, 4.058, 8.52], [2.374, 6.992, 8.632], [2.196, 8.129, 5.857], [0.611, 0.335, 0.009]]}}, "structure_relaxed_by_dft": {"cubic_cell_side_angstrom": 10.157, "positions_angstrom": {"Al": [[8.976, 8.01, 1.374], [3.023, 2.694, 5.339], [5.902, 8.394, 0.109], [6.585, 9.098, 3.123], [6.725, 5.961, 2.157], [0.925, 0.789, 4.891], [9.971, 8.233, 3.911], [8.524, 8.786, 8.856], [6.295, 1.279, 1.564], [6.164, 3.738, 9.833], [1.867, 8.29, 1.178], [6.537, 0.883, 8.676], [9.347, 1.241, 7.457], [4.136, 9.266, 7.869]], "O": [[9.242, 2.887, 7.82], [5.415, 6.8, 0.951], [7.158, 6.525, 5.89], [8.346, 8.7, 2.994], [6.34, 1.95, 10.071], [8.517, 6.236, 1.72], [8.186, 0.326, 8.459], [7.105, 4.262, 8.507], [2.485, 6.876, 4.894], [9.175, 5.41, 7.183], [6.111, 1.676, 7.239], [3.372, 0.615, 8.257], [4.759, 5.674, 5.333], [6.613, 3.952, 5.927], [4.516, 4.104, 9.593], [4.102, 3.458, 7.018], [7.022, 4.468, 1.058], [0.718, 0.823, 8.592], [3.808, 5.793, 2.902], [5.516, 10.086, 4.084], [5.703, 9.476, 8.814], [2.882, 1.231, 4.183], [7.819, 1.494, 2.369], [9.366, 3.642, 2.097], [4.804, 2.305, 5.043], [9.314, 4.711, 9.768], [4.887, 1.822, 2.412], [0.176, 1.449, 3.431], [1.646, 7.163, 10.003], [6.134, 9.63, 1.428], [9.576, 7.05, 5.073], [1.22, 9.093, 4.851], [3.605, 8.978, 6.213], [0.45, 7.989, 2.251], [7.629, 7.988, 0.0], [1.887, 9.965, 0.649], [1.866, 1.801, 6.375], [3.845, 7.828, 8.816], [2.732, 5.483, 8.174], [9.919, 1.494, 0.81], [1.662, 7.707, 7.307], [9.7, 0.634, 5.939], [9.724, 9.126, 10.156], [6.739, 5.088, 3.625], [2.255, 2.966, 8.722], [2.616, 4.215, 4.688], [3.4, 8.26, 2.003], [8.719, 7.964, 7.419], [5.834, 7.484, 3.155]], "Si": [[6.342, 5.36, 5.14], [8.701, 6.744, 6.385], [3.382, 5.596, 4.485], [9.358, 1.991, 2.284], [8.698, 4.31, 8.264], [5.554, 2.878, 6.4], [2.123, 1.537, 7.991], [8.696, 4.692, 1.087], [4.503, 1.153, 3.812], [4.45, 7.136, 2.29], [3.422, 4.067, 8.454], [2.435, 7.024, 8.613], [2.261, 8.172, 5.837], [0.527, 0.324, 0.055]]}}, "run_times": ["a learned potential's quench at 7 K/ps in LAMMPS, 4 melts to a run, 4 runs (399 to 404 atoms): 4,184 to 4,229 s each on 4 vCPUs (AMD EPYC).", "a learned potential's quench of 6 small cells in LAMMPS (77 atoms): 222 s on 4 vCPUs (AMD EPYC).", "r²SCAN relaxation, 6 runs (77 atoms): 13 to 44 s each on 16 vCPUs (AMD EPYC).", "r²SCAN single point, 6 runs (77 atoms): 6 to 14 s each on 16 vCPUs (AMD EPYC, Intel Xeon).", "HSE06 single point, 6 runs (77 atoms): 20 to 66 s each on 16 vCPUs (AMD EPYC)."]}